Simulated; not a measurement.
{"formula": "YRh2Al5", "space_group": "Immm", "property": "plasma frequency and Fermi velocity", "method": {"name": "r²SCAN", "program": "The DFT code and BoltzTraP2 26.3.1", "known_error": "In our tests on 28 metals, its plasma frequencies missed the measured ones by 13% in the median and were mostly too high, most of all in the magnets Fe and FeSn, at 1.7 and 2.6 times the measured."}, "notes": ["BoltzTraP2 interpolated the bands from 268 irreducible k-points. The sums over the Fermi surface are at 300 K, without spin–orbit coupling. The plasma frequency is Drude's, unscreened. All electrons are taken to have one mean free path λ, which isn't calculated. Correlations that make electrons heavier are left out."], "structure": {"cell": {"a": 3.937, "b": 7.259, "c": 9.754}, "sites": [["Y", "2a", 0, 0, 0], ["Rh", "4j", 0.5, 0, 0.2551], ["Al", "2d", 0.5, 0, 0.5], ["Al", "8l", 0, 0.1897, 0.3463]], "relaxed_in": "r²SCAN", "starting_structure": "a guess, made by putting other elements into a known structure and scaling its cell"}, "values": {"plasma_frequency_eV": 4.77, "rms_fermi_velocity_1e5_m_per_s": 5.78, "resistivity_times_mean_free_path_1e-16_ohm_m2": 13.6, "lowest_plasma_frequency_eV": 4.03, "highest_plasma_frequency_eV": 5.33, "resistivity_times_mean_free_path_along_best_axis_1e-16_ohm_m2": 11.0, "resistivity_times_mean_free_path_along_worst_axis_1e-16_ohm_m2": 18.5}, "ground_state": {"method": "r²SCAN", "program": "dft", "energy_above_hull_meV_per_atom": 138, "magnetic_order": "none"}, "notes_on_the_results": {"notes": ["The plasma frequency is 5.33 eV along a, 4.87 along c and 4.03 along b, with a root mean square of 4.77. On their own k-mesh, these sums have 0.46 states per eV and atom at the Fermi level.", "The resistivity times λ is 11.0 × 10⁻¹⁶ Ω m² along a, 13.2 along c and 18.5 along b, with a harmonic mean of 13.6."]}, "run_times": {"this_property": ["r²SCAN single point with band energies (8 atoms, 320 k-points, bands at 98 k-points): 14 s on 4 vCPUs (AMD EPYC).", "r²SCAN single point with band energies, 2 runs (8 atoms, 320 k-points): 8 s (bands at 268 k-points) and 11 s (bands at 320 k-points) on 16 vCPUs (AMD EPYC).", "BoltzTraP2, band interpolation and Boltzmann transport, 2 runs (8 atoms, 5 bands): 9 s (268 irreducible k-points) and 10 s (98 irreducible k-points) on 4 vCPUs (AMD EPYC).", "Together these used 7.3 vCPU-minutes."]}}